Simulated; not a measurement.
{"formula": "K6SnI8", "space_group": "Fm-3m", "property": "band gap", "method": {"name": "HSE06, without phonons or spin–orbit coupling, but for the values that name the coupling", "program": "dft", "known_error": "In our tests on 31 oxides and halides of Zn, Cd, Ga, In, Ge, Sn or Sb, HSE06's gap was nearly always narrower than the measured one, by 0.55 eV on average."}, "notes": ["The change that spin–orbit coupling makes to the gap is from HSE06 made self-consistent with it."], "values": {"band_gap_eV": 3.66, "gap_type": "indirect", "valence_top_at": "X", "conduction_bottom_at": "L", "least_direct_gap_eV": 3.77, "least_direct_gap_at": "L", "band_gap_with_spin_orbit_eV": 3.52, "least_direct_gap_with_spin_orbit_eV": 3.62}, "structure": {"cell": {"a": 13.922}, "sites": [["K", "24d", 0, 0.25, 0.25], ["Sn", "4a", 0, 0, 0], ["I", "8c", 0.25, 0.25, 0.25], ["I", "24e", 0.2308, 0, 0]], "relaxed_in": "r²SCAN+rVV10", "starting_structure": "a guess, made by putting other elements into another crystal's structure, and relaxing or resizing it with learned potentials"}, "ground_state": {"method": "r²SCAN+rVV10", "program": "dft", "energy_above_hull_meV_per_atom": 9, "band_gap_eV": 3.22, "band_gap_with_spin_orbit_eV": 3.09, "magnetic_order": "none"}, "run_times": {"this_property": ["HSE06 single point with band energies (15 atoms, 2×2×2 k-mesh, bands at 1 k-point): 20 s on 16 vCPUs (Intel Xeon).", "HSE06 single point (15 atoms, 2×2×2 k-mesh): 13 s on 16 vCPUs (Intel Xeon).", "HSE06+SOC single point (15 atoms, 2×2×2 k-mesh): 40 s on 32 vCPUs (Intel Xeon).", "Together these used 30 vCPU-minutes."]}}